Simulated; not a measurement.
{"series": "Ideal strengths of B2 CuPd", "what_changes": "the load", "about": "These values are gathered from the members' own records, and the series may have further members that aren't given here. A pair of members is compared in the methods that have both. The methods disagree on it if two put it in opposite orders, each by more than any stated margin, and it's otherwise too close to tell if one is within that margin. Signs are counted likewise. A percentage is null where the mean size is within the margin. Agreement between methods doesn't show that they're right.", "quantities": [{"quantity": "the peak stress, in GPa", "methods_and_checks": [{"for": ["tension along [1 0 0]", "tension along [1 1 0]", "tension along [1 1 1]"], "about": "The ideal strength is the first peak of the true stress against the engineering strain, along a path that keeps the cell's periodicity and the symmetry that the load leaves. It is an upper bound for a crystal with no defects, and real ones usually fail far below it. Each functional followed its own path in VASP 6.6.1 (a patched build). On the cases calculated so far, the main method missed its check against published measurements, most of them taken from abstracts or at second hand: the limit in tension should be at least the strength of the best whiskers, nanowires and sheets, and was 2.4 times that at the median of 31 axes. But it was over 10% below in 5, mostly fcc metals along [1 1 0], whose measurements are themselves doubtful. Over all, the order was right in 84% of the pairs whose measurements differ by over 30%."}, {"for": ["shear on (1 1 0) along [0 0 1]", "shear on (1 1 0) along [1 -1 1]", "shear on (1 1 2) along [-1 -1 1]"], "about": "The ideal strength is the first peak of the true stress against the engineering strain, along a path that keeps the cell's periodicity and the symmetry that the load leaves. It is an upper bound for a crystal with no defects, and real ones usually fail far below it. Each functional followed its own path in VASP 6.6.1 (a patched build). On the cases calculated so far, the main method missed its check against published measurements, most of them taken from abstracts or at second hand: a crystal's lowest limit in shear differed from the stress at an indenter's first pop-in by 38% (1.9 GPa) at the median of 22 crystals, and was the higher in 12, and the order was right in 83% of the pairs whose measurements differ by over 30%."}], "members": [{"member": "tension along [1 0 0]", "note": "In r²SCAN the path becomes unstable at about 3.0% strain and 1.28 GPa, which is 75% of its highest stress, by a soft phonon at q = (0.5, 0, 0.5). Beyond that the crystal would leave this path. It may fail there, or turn into a less symmetric form that carries more, which wasn't followed. The peak in RPBE is under 1.5 GPa. The k-mesh can move a metal's stress by a few tenths of a GPa, so it is rough, and may be a ripple that hides a later peak.", "r2SCAN": 1.71, "PBEsol": 1.58, "RPBE": 1.26}, {"member": "tension along [1 1 0]", "note": "In r²SCAN the path becomes unstable at about 3.3% strain and 4.46 GPa, which is 19% of its highest stress, by a soft phonon at q = (0.5, 0.5, 0). Beyond that the crystal would leave this path. It may fail there, or turn into a less symmetric form that carries more, which wasn't followed.", "r2SCAN": 23.9, "PBEsol": 26.6, "RPBE": 19.6}, {"member": "tension along [1 1 1]", "note": "In r²SCAN the path becomes unstable at about 7.8% strain and 12.4 GPa, which is 74% of its highest stress, by a soft phonon at q = (0, 0.5, 0.5). Beyond that the crystal would leave this path. It may fail there, or turn into a less symmetric form that carries more, which wasn't followed.", "r2SCAN": 16.8, "PBEsol": 18.7, "RPBE": 14.4}, {"member": "shear on (1 1 0) along [0 0 1]", "note": "In r²SCAN the path becomes unstable at about 9.3% strain and 7.62 GPa, which is 72% of its highest stress, by a soft phonon at q = (0.5, 0.5, 0). Beyond that the crystal would leave this path. It may fail there, or turn into a less symmetric form that carries more, which wasn't followed.", "r2SCAN": 10.6, "PBEsol": 11.7, "RPBE": 9.06}, {"member": "shear on (1 1 0) along [1 -1 1]", "note": "In r²SCAN the path becomes unstable at about 4.5% strain and 1.0 GPa, which is 71% of its highest stress, by a soft phonon at q = (0.5, 0, 0.5). Beyond that the crystal would leave this path. It may fail there, or turn into a less symmetric form that carries more, which wasn't followed. The peak in r²SCAN, PBEsol and RPBE is under 1.5 GPa. The k-mesh can move a metal's stress by a few tenths of a GPa, so it is rough, and may be a ripple that hides a later peak.", "r2SCAN": 1.41, "PBEsol": 1.29, "RPBE": 1.06}, {"member": "shear on (1 1 2) along [-1 -1 1]", "note": "In r²SCAN the path becomes unstable at about 4.2% strain and 0.88 GPa, which is 75% of its highest stress, by a soft phonon at q = (0, 0.5, 0.5). Beyond that the crystal would leave this path. It may fail there, or turn into a less symmetric form that carries more, which wasn't followed. The peak in r²SCAN, PBEsol and RPBE is under 1.5 GPa. The k-mesh can move a metal's stress by a few tenths of a GPa, so it is rough, and may be a ripple that hides a later peak.", "r2SCAN": 1.17, "PBEsol": 1.08, "RPBE": 0.87}], "agreement": {"margin": 0.2, "all methods": {"on_each_member's_sign": {"agree": 6, "disagree": 0}, "on_each_pair's_order": {"agree": 13, "disagree": 0, "too_close_to_tell": 2}}, "PBEsol against r2SCAN": {"on_each_member's_sign": {"agree": 6, "disagree": 0}, "on_each_pair's_order": {"agree": 15, "disagree": 0}, "mean_difference": 0.893, "mean_absolute_difference_as_percent_of_the_mean_size": 10.9, "mean_absolute_difference_in_changes_between_members_as_percent_of_their_mean_size": 12.7}, "RPBE against r2SCAN": {"on_each_member's_sign": {"agree": 6, "disagree": 0}, "on_each_pair's_order": {"agree": 13, "disagree": 0, "too_close_to_tell": 2}, "mean_difference": -1.56, "mean_absolute_difference_as_percent_of_the_mean_size": 16.8, "mean_absolute_difference_in_changes_between_members_as_percent_of_their_mean_size": 16.1}}}, {"quantity": "the strain at the peak, in per cent", "methods_and_checks": [{"for": ["tension along [1 0 0]", "tension along [1 1 0]", "tension along [1 1 1]"], "about": "The ideal strength is the first peak of the true stress against the engineering strain, along a path that keeps the cell's periodicity and the symmetry that the load leaves. It is an upper bound for a crystal with no defects, and real ones usually fail far below it. Each functional followed its own path in VASP 6.6.1 (a patched build). On the cases calculated so far, the main method missed its check against published measurements, most of them taken from abstracts or at second hand: the limit in tension should be at least the strength of the best whiskers, nanowires and sheets, and was 2.4 times that at the median of 31 axes. But it was over 10% below in 5, mostly fcc metals along [1 1 0], whose measurements are themselves doubtful. Over all, the order was right in 84% of the pairs whose measurements differ by over 30%."}, {"for": ["shear on (1 1 0) along [0 0 1]", "shear on (1 1 0) along [1 -1 1]", "shear on (1 1 2) along [-1 -1 1]"], "about": "The ideal strength is the first peak of the true stress against the engineering strain, along a path that keeps the cell's periodicity and the symmetry that the load leaves. It is an upper bound for a crystal with no defects, and real ones usually fail far below it. Each functional followed its own path in VASP 6.6.1 (a patched build). On the cases calculated so far, the main method missed its check against published measurements, most of them taken from abstracts or at second hand: a crystal's lowest limit in shear differed from the stress at an indenter's first pop-in by 38% (1.9 GPa) at the median of 22 crystals, and was the higher in 12, and the order was right in 83% of the pairs whose measurements differ by over 30%."}], "members": [{"member": "tension along [1 0 0]", "note": "In r²SCAN the path becomes unstable at about 3.0% strain and 1.28 GPa, which is 75% of its highest stress, by a soft phonon at q = (0.5, 0, 0.5). Beyond that the crystal would leave this path. It may fail there, or turn into a less symmetric form that carries more, which wasn't followed. The peak in RPBE is under 1.5 GPa. The k-mesh can move a metal's stress by a few tenths of a GPa, so it is rough, and may be a ripple that hides a later peak.", "r2SCAN": 7.5, "PBEsol": 6.8, "RPBE": 7.5}, {"member": "tension along [1 1 0]", "note": "In r²SCAN the path becomes unstable at about 3.3% strain and 4.46 GPa, which is 19% of its highest stress, by a soft phonon at q = (0.5, 0.5, 0). Beyond that the crystal would leave this path. It may fail there, or turn into a less symmetric form that carries more, which wasn't followed.", "r2SCAN": 30.0, "PBEsol": 30.0, "RPBE": 27.5}, {"member": "tension along [1 1 1]", "note": "In r²SCAN the path becomes unstable at about 7.8% strain and 12.4 GPa, which is 74% of its highest stress, by a soft phonon at q = (0, 0.5, 0.5). Beyond that the crystal would leave this path. It may fail there, or turn into a less symmetric form that carries more, which wasn't followed.", "r2SCAN": 20.0, "PBEsol": 20.0, "RPBE": 20.0}, {"member": "shear on (1 1 0) along [0 0 1]", "note": "In r²SCAN the path becomes unstable at about 9.3% strain and 7.62 GPa, which is 72% of its highest stress, by a soft phonon at q = (0.5, 0.5, 0). Beyond that the crystal would leave this path. It may fail there, or turn into a less symmetric form that carries more, which wasn't followed.", "r2SCAN": 19.3, "PBEsol": 21.0, "RPBE": 21.0}, {"member": "shear on (1 1 0) along [1 -1 1]", "note": "In r²SCAN the path becomes unstable at about 4.5% strain and 1.0 GPa, which is 71% of its highest stress, by a soft phonon at q = (0.5, 0, 0.5). Beyond that the crystal would leave this path. It may fail there, or turn into a less symmetric form that carries more, which wasn't followed. The peak in r²SCAN, PBEsol and RPBE is under 1.5 GPa. The k-mesh can move a metal's stress by a few tenths of a GPa, so it is rough, and may be a ripple that hides a later peak.", "r2SCAN": 11.4, "PBEsol": 8.8, "RPBE": 9.6}, {"member": "shear on (1 1 2) along [-1 -1 1]", "note": "In r²SCAN the path becomes unstable at about 4.2% strain and 0.88 GPa, which is 75% of its highest stress, by a soft phonon at q = (0, 0.5, 0.5). Beyond that the crystal would leave this path. It may fail there, or turn into a less symmetric form that carries more, which wasn't followed. The peak in r²SCAN, PBEsol and RPBE is under 1.5 GPa. The k-mesh can move a metal's stress by a few tenths of a GPa, so it is rough, and may be a ripple that hides a later peak.", "r2SCAN": 10.5, "PBEsol": 10.5, "RPBE": 10.5}], "agreement": {"margin": 2.0, "all methods": {"on_each_member's_sign": {"agree": 6, "disagree": 0}, "on_each_pair's_order": {"agree": 12, "disagree": 0, "too_close_to_tell": 3}}, "PBEsol against r2SCAN": {"on_each_member's_sign": {"agree": 6, "disagree": 0}, "on_each_pair's_order": {"agree": 12, "disagree": 0, "too_close_to_tell": 3}, "mean_difference": -0.267, "mean_absolute_difference_as_percent_of_the_mean_size": 5.1, "mean_absolute_difference_in_changes_between_members_as_percent_of_their_mean_size": 15.8}, "RPBE against r2SCAN": {"on_each_member's_sign": {"agree": 6, "disagree": 0}, "on_each_pair's_order": {"agree": 13, "disagree": 0, "too_close_to_tell": 2}, "mean_difference": -0.433, "mean_absolute_difference_as_percent_of_the_mean_size": 6.1, "mean_absolute_difference_in_changes_between_members_as_percent_of_their_mean_size": 17.7}}}]}